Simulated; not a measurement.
{"material": "P-3m1 Mg₃Sb₂(10-11) on Fm-3m Rb₂S(111)", "family": "junctions of semiconductors and insulators", "design": {"substrate": "Rb2S", "film": "Mg3Sb2", "fit": 1}, "method": "One abrupt interface between two stoichiometric slabs in vacuum, at 0 K, with the film strained to the substrate. Indices are on the axes of each space group's standard setting. Each crystal was relaxed beforehand in r²SCAN+rVV10 in VASP. The learned potential PET-MAD ranked its faces and endings, and with D3 chose the arrangement, and but for magnetic metals and some other magnets set the film's thinning and inner displacements and each slab's far face, which DFT holds as they are. r²SCAN+rVV10 in our DFT code (PAW, 480 eV, dipole correction) relaxed up to 6 Å on each side of the interface, and the same atoms of each slab alone, for up to three pairs of endings. The values are those of the pair with the highest work of separation less the cost of its two cuts, which is the potential's less what the bare slabs gain in DFT. Band edges are those of the unstrained bulk crystals in HSE06, plus any spin–orbit shift from r²SCAN in VASP, lined up by the atoms' potentials in each slab's middle, and followed to the interface along any field there.", "check_against_measurements": {"summary": "The valence offsets were compared with published measurements on 103 pairs, whatever face was measured, and the conduction offsets on 40, many of them derived from measured gaps. They were 0.91 and 0.93 eV off (root mean square). Half of the valence offsets were within 0.38 eV, but 19 missed by over 1 eV, and the worst by 3.9 eV. Sorted afterwards, those with a face that is said to be made neutral by a partly filled plane, or with a warning of a field, did no better than predicting no change, and those with a gap of over 6 eV were about 1.2 eV off. The work and the dipole are unchecked. About a fifth of the library was added after this comparison: most of its magnets, ordered alloys and semimetals, every crystal of over 24 atoms, and those with Pr, Nd or a noble gas.", "properties": {"valence offset": {"bar": "missed, with a mean error in a change of 0.92 eV, against a bar of 0.35 and 1.76 for predicting no change", "least_change_taken_as_resolved": "0.95 eV"}, "conduction offset": {"bar": "missed, with a mean error in a change of 0.70 eV, against a bar of 0.35 and 1.42 for predicting no change", "least_change_taken_as_resolved": "0.95 eV"}}}, "known_limit": "Our DFT code often warns that a k-mesh, which is shifted off Γ, lacks the crystal's symmetry. For 107 bulk crystals with that warning, the HSE06 gaps were within 0.1 eV of VASP's. Its effect on the slabs is untested.", "warnings": ["Nothing tests how far the two crystals would react in time, or whether this interface could be grown. Other faces, endings or oxygen contents can give very different values."], "caution": "Some of these results are doubtful; see the notes after them.", "substrate": {"formula": "Rb2S", "space_group": "Fm-3m", "lattice_lengths_A": [7.717, 7.717, 7.717], "face": "(111)", "cells_in_the_ending": 1, "outer_planes_before_relaxing": "Rb, S at 1.1 Å, Rb at 2.2 Å", "on_the_relaxed_bare_face": "each element's outermost atom lies at a depth of 0.0 Å for Rb and 1.2 Å for S", "hse06_gap_eV": 2.96, "r2scan_rvv10_gap_without_spin_orbit_coupling_eV": 2.27, "spin_orbit_coupling_included": true, "bare_ionisation_energy_eV": 3.36, "bare_electron_affinity_eV": 0.4}, "film": {"formula": "Mg3Sb2", "space_group": "P-3m1", "lattice_lengths_A": [4.559, 4.559, 7.203], "face": "(10-11)", "cells_in_the_ending": 1, "outer_planes_before_relaxing": "Mg, Sb at 0.7 Å, Mg at 1.0 Å, Sb at 1.4 Å", "on_the_relaxed_bare_face": "each element's outermost atom lies at a depth of 0.0 Å for Mg and 0.3 Å for Sb", "note": "The lattice lengths are the unstrained crystal's, and the bare levels the strained film's.", "hse06_gap_eV": 0.52, "r2scan_rvv10_gap_without_spin_orbit_coupling_eV": 0.54, "spin_orbit_coupling_included": true, "bare_ionisation_energy_eV": 3.83, "bare_electron_affinity_eV": 3.31}, "fit": "4 cells of Mg₃Sb₂(10-11) on 6 of Rb₂S(111), with [1-210] along [1-21], in 154.7 Å² and 230 atoms; the film is strained by +3.6% and −0.4% in the plane and −1.9% along its normal", "values": {"valence_offset_eV": 1.61, "conduction_offset_eV": -0.83, "work_of_separation_J_per_m2": 0.61, "shortest_distance_across_A": 2.4, "interface_dipole_eV": 2.08, "alignment": "straddling (type I), with the lower conduction edge in Mg₃Sb₂ and the higher valence edge in Mg₃Sb₂"}, "standard_errors": {}, "definitions": {"valence_offset_eV": "The film's valence edge less the substrate's.", "conduction_offset_eV": "The film's conduction edge less the substrate's.", "work_of_separation_J_per_m2": "The energy to part the interface into two relaxed slabs, with the film still strained.", "shortest_distance_across_A": "The shortest distance between an atom of the substrate and one of the film.", "interface_dipole_eV": "How far joining raises the film's levels against the substrate's, from where a common vacuum level puts them."}, "search": ["the learned potential PET-MAD, with D3's dispersion, relaxed 32 placings, and has a work of separation of 0.65 J/m² for this one", "Rb₂S ends, before relaxing and in one cell of its face, in Rb, S at 1.1 Å, Rb at 2.2 Å", "Mg₃Sb₂ ends, before relaxing and in one cell of its face, in Mg, Sb at 0.7 Å, Mg at 1.0 Å, Sb at 1.4 Å"], "other_endings": [], "bonding": "shortest distance across 2.40 Å (Mg–S, the film's atom first); contacts within 1.17 times their covalent radii and 0.7 Å of both atoms' shortest: Mg–S 1.9 per nm² at 2.40–2.42 Å, Sb–Rb 5.2 per nm² at 3.46–3.84 Å, Mg–Rb 2.6 per nm² at 3.70–4.06 Å", "structure": {"cell_A": [[0.0, 9.451, 0.0], [-16.37, 0.0, 0.0], [0.0, 0.0, 57.6]], "symbols": "Rb S Rb Rb S Rb Rb S Rb Rb S Rb Rb S Rb Rb S Rb Rb S Rb Rb S Rb Rb S Rb Rb S Rb Rb S Rb Rb S Rb Rb S Rb Rb S Rb Rb S Rb Rb S Rb Rb S Rb Rb S Rb Rb S Rb Rb S Rb Rb S Rb Rb S Rb Rb S Rb Rb S Rb Rb S Rb Rb S Rb Rb S Rb Rb S Rb Rb S Rb Rb S Rb Mg Sb Mg Sb Mg Mg Sb Mg Sb Mg Mg Sb Mg Sb Mg Mg Sb Mg Sb Mg Mg Sb Mg Sb Mg Mg Sb Mg Sb Mg Mg Sb Mg Sb Mg Mg Sb Mg Sb Mg Mg Sb Mg Sb Mg Mg Sb Mg Sb Mg Mg Sb Mg Sb Mg Mg Sb Mg Sb Mg Mg Sb Mg Sb Mg Mg Sb Mg Sb Mg Mg Sb Mg Sb Mg Mg Sb Mg Sb Mg Mg Sb Mg Sb Mg Mg Sb Mg Sb Mg Mg Sb Mg Sb Mg Mg Sb Mg Sb Mg Mg Sb Mg Sb Mg Mg Sb Mg Sb Mg Mg Sb Mg Sb Mg Mg Sb Mg Sb Mg Mg Sb Mg Sb Mg Mg Sb Mg Sb Mg Mg Sb Mg Sb Mg Mg Sb Mg Sb Mg", "substrate_atoms": 90, "positions_from_the_learned_potential_A": [[-8.18, 1.58, 6.52], [-10.91, 3.16, 7.68], [-10.91, 0.0, 8.84], [-10.91, 3.15, 11.06], [-10.91, -0.0, 12.18], [-8.18, 1.58, 13.29], [-10.91, -0.0, 15.52], [-8.18, 1.58, 16.63], [-10.91, 3.15, 17.75], [-8.18, 1.58, 19.97], [-10.91, 3.15, 21.09], [-10.92, 9.45, 22.26], [-10.98, 3.14, 24.58], [-10.77, 0.09, 25.83], [-8.0, 2.07, 26.93], [-10.91, 6.31, 6.52], [-13.64, 7.89, 7.68], [-13.64, 4.73, 8.84], [-13.64, 7.88, 11.06], [-13.64, 4.73, 12.18], [-10.91, 6.3, 13.29], [-13.64, 4.73, 15.52], [-10.91, 6.3, 16.63], [-13.64, 7.88, 17.75], [-10.91, 6.3, 19.97], [-13.64, 7.88, 21.09], [-13.65, 4.77, 22.25], [-13.64, 7.89, 24.71], [-13.71, 4.8, 25.98], [-10.52, 6.13, 26.67], [-2.73, 1.58, 6.52], [-5.45, 3.16, 7.68], [-5.46, 0.0, 8.84], [-5.46, 3.15, 11.06], [-5.46, -0.0, 12.18], [-2.73, 1.58, 13.29], [-5.46, -0.0, 15.52], [-2.73, 1.58, 16.63], [-5.46, 3.15, 17.75], [-2.73, 1.58, 19.97], [-5.46, 3.15, 21.09], [-5.44, 9.42, 22.2], [-5.43, 3.02, 24.33], [-5.4, 9.34, 25.82], [-2.47, 1.64, 26.49], [-5.46, 6.31, 6.52], [-8.18, 7.89, 7.68], [-8.18, 4.73, 8.84], [-8.18, 7.88, 11.06], [-8.18, 4.73, 12.18], [-5.46, 6.3, 13.29], [-8.18, 4.73, 15.52], [-5.46, 6.3, 16.63], [-8.18, 7.88, 17.75], [-5.46, 6.3, 19.97], [-8.18, 7.88, 21.09], [-8.19, 4.72, 22.0], [-8.12, 7.92, 24.52], [-8.17, 4.69, 25.13], [-5.51, 5.94, 26.39], [-13.64, 1.58, 6.52], [-16.37, 3.16, 7.68], [-16.37, 0.0, 8.84], [-16.37, 3.15, 11.06], [0.0, 0.0, 12.18], [-13.64, 1.58, 13.29], [0.0, 0.0, 15.52], [-13.64, 1.58, 16.63], [-16.37, 3.15, 17.75], [-13.64, 1.58, 19.97], [0.0, 3.15, 21.09], [-16.36, 0.0, 22.12], [-16.31, 3.2, 24.44], [-16.36, 9.41, 25.31], [-14.1, 1.35, 27.15], [-16.37, 6.31, 6.52], [-2.73, 7.89, 7.68], [-2.73, 4.73, 8.84], [-2.73, 7.88, 11.06], [-2.73, 4.73, 12.18], [-0.0, 6.3, 13.29], [-2.73, 4.73, 15.52], [0.0, 6.3, 16.63], [-2.73, 7.88, 17.75], [0.0, 6.3, 19.97], [-2.73, 7.88, 21.09], [-2.72, 4.71, 22.06], [-2.67, 7.8, 24.39], [-2.76, 4.64, 25.24], [-0.6, 6.47, 26.96], [-3.44, 3.53, 51.08], [-4.91, 1.17, 50.81], [-6.98, 3.53, 50.12], [-8.97, 1.17, 50.11], [-2.23, 1.17, 49.35], [-5.21, 1.17, 47.98], [-6.69, 3.53, 47.3], [-8.83, 1.16, 47.05], [-2.66, 1.18, 46.57], [-4.13, 3.53, 45.96], [-7.12, 3.52, 44.55], [-8.59, 1.14, 43.94], [-2.48, 1.16, 43.56], [-4.55, 3.54, 43.17], [-6.02, 1.17, 42.57], [-9.02, 1.15, 41.15], [-2.3, 1.14, 40.55], [-4.37, 3.52, 40.16], [-6.44, 1.18, 39.78], [-7.91, 3.53, 39.17], [-2.72, 1.15, 37.76], [-4.19, 3.51, 37.15], [-6.26, 1.16, 36.77], [-8.33, 3.54, 36.38], [-9.8, 1.17, 35.78], [-4.61, 3.52, 34.36], [-6.12, 1.21, 33.72], [-7.96, 3.8, 33.28], [-2.14, 3.74, 33.02], [-3.51, 1.26, 32.48], [-6.41, 1.43, 30.89], [-7.66, 4.07, 30.19], [-1.33, 3.02, 30.41], [-3.83, 1.58, 29.64], [-4.86, 4.14, 29.77], [-11.63, 5.89, 51.08], [-13.09, 3.53, 50.81], [-15.16, 5.89, 50.12], [-0.78, 3.53, 50.11], [-10.41, 3.53, 49.35], [-13.4, 3.53, 47.98], [-14.88, 5.9, 47.3], [-0.64, 3.52, 47.05], [-10.84, 3.54, 46.57], [-12.32, 5.9, 45.96], [-15.31, 5.88, 44.55], [-0.41, 3.51, 43.94], [-10.66, 3.52, 43.56], [-12.74, 5.9, 43.17], [-14.21, 3.53, 42.57], [-0.83, 3.52, 41.15], [-10.48, 3.51, 40.55], [-12.55, 5.89, 40.16], [-14.63, 3.54, 39.78], [-16.1, 5.9, 39.17], [-10.91, 3.52, 37.76], [-12.37, 5.87, 37.15], [-14.45, 3.52, 36.77], [-0.15, 5.9, 36.38], [-1.62, 3.53, 35.78], [-12.8, 5.88, 34.36], [-14.22, 3.44, 33.69], [-16.16, 5.64, 33.18], [-10.21, 5.85, 33.03], [-11.64, 3.4, 32.39], [-14.37, 3.0, 30.82], [-15.95, 5.27, 30.13], [-10.37, 5.44, 30.24], [-11.77, 2.99, 29.45], [-13.61, 5.15, 28.37], [-3.44, 8.26, 51.08], [-4.91, 5.89, 50.81], [-6.98, 8.25, 50.12], [-8.97, 5.89, 50.11], [-2.23, 5.89, 49.35], [-5.21, 5.9, 47.98], [-6.69, 8.26, 47.3], [-8.83, 5.89, 47.05], [-2.66, 5.9, 46.57], [-4.13, 8.26, 45.96], [-7.12, 8.24, 44.55], [-8.59, 5.87, 43.94], [-2.48, 5.89, 43.56], [-4.55, 8.27, 43.17], [-6.02, 5.9, 42.57], [-9.02, 5.88, 41.15], [-2.3, 5.87, 40.55], [-4.37, 8.25, 40.16], [-6.44, 5.9, 39.78], [-7.91, 8.26, 39.17], [-2.72, 5.88, 37.76], [-4.19, 8.23, 37.15], [-6.26, 5.89, 36.77], [-8.33, 8.27, 36.38], [-9.8, 5.9, 35.78], [-4.61, 8.24, 34.36], [-6.1, 6.02, 33.64], [-8.2, 8.3, 33.52], [-2.05, 8.33, 33.07], [-3.53, 6.09, 32.2], [-6.6, 6.71, 30.83], [-8.05, 8.91, 29.58], [-2.07, 8.74, 30.3], [-4.0, 6.76, 29.44], [-5.47, 9.07, 28.22], [-11.63, 1.17, 51.08], [-13.09, 8.25, 50.81], [-15.16, 1.17, 50.12], [-0.78, 8.26, 50.11], [-10.41, 8.26, 49.35], [-13.4, 8.26, 47.98], [-14.88, 1.17, 47.3], [-0.64, 8.25, 47.05], [-10.84, 8.27, 46.57], [-12.32, 1.17, 45.96], [-15.31, 1.15, 44.55], [-0.41, 8.23, 43.94], [-10.66, 8.25, 43.56], [-12.74, 1.18, 43.17], [-14.21, 8.26, 42.57], [-0.83, 8.24, 41.15], [-10.48, 8.23, 40.55], [-12.55, 1.16, 40.16], [-14.63, 8.27, 39.78], [-16.1, 1.17, 39.17], [-10.91, 8.24, 37.76], [-12.37, 1.14, 37.15], [-14.45, 8.25, 36.77], [-0.15, 1.18, 36.38], [-1.62, 8.26, 35.78], [-12.8, 1.15, 34.36], [-14.24, 8.16, 33.67], [-16.15, 0.86, 33.18], [-10.23, 0.97, 33.05], [-11.73, 8.16, 32.13], [-14.72, 7.78, 30.8], [-16.02, 0.76, 30.2], [-9.44, 1.83, 30.52], [-12.23, 7.5, 29.42], [-10.75, 0.06, 28.23]], "relaxed_positions_A": [[-8.18, 1.58, 6.52], [-10.91, 3.16, 7.68], [-10.91, 0.0, 8.84], [-10.91, 3.15, 11.06], [-10.91, 0.0, 12.18], [-8.18, 1.58, 13.29], [-10.91, 0.0, 15.52], [-8.18, 1.58, 16.63], [-10.91, 3.15, 17.75], [-8.18, 1.58, 19.97], [-10.91, 3.15, 21.09], [-10.92, 9.45, 22.27], [-11.01, 3.13, 24.57], [-10.77, 0.09, 25.82], [-7.99, 2.07, 26.91], [-10.91, 6.31, 6.52], [-13.64, 7.89, 7.68], [-13.64, 4.73, 8.84], [-13.64, 7.88, 11.06], [-13.64, 4.73, 12.18], [-10.91, 6.3, 13.29], [-13.64, 4.73, 15.52], [-10.91, 6.3, 16.63], [-13.64, 7.88, 17.75], [-10.91, 6.3, 19.97], [-13.64, 7.88, 21.09], [-13.65, 4.77, 22.26], [-13.64, 7.88, 24.7], [-13.7, 4.81, 25.97], [-10.52, 6.13, 26.64], [-2.73, 1.58, 6.52], [-5.45, 3.16, 7.68], [-5.46, 0.0, 8.84], [-5.46, 3.15, 11.06], [-5.46, 0.0, 12.18], [-2.73, 1.58, 13.29], [-5.46, 0.0, 15.52], [-2.73, 1.58, 16.63], [-5.46, 3.15, 17.75], [-2.73, 1.58, 19.97], [-5.46, 3.15, 21.09], [-5.44, 9.42, 22.2], [-5.42, 3.01, 24.32], [-5.39, 9.35, 25.81], [-2.45, 1.65, 26.49], [-5.46, 6.31, 6.52], [-8.18, 7.89, 7.68], [-8.18, 4.73, 8.84], [-8.18, 7.88, 11.06], [-8.18, 4.73, 12.18], [-5.46, 6.3, 13.29], [-8.18, 4.73, 15.52], [-5.46, 6.3, 16.63], [-8.18, 7.88, 17.75], [-5.46, 6.3, 19.97], [-8.18, 7.88, 21.09], [-8.19, 4.72, 22.0], [-8.12, 7.94, 24.51], [-8.17, 4.69, 25.11], [-5.5, 5.95, 26.36], [-13.64, 1.58, 6.52], [-16.37, 3.16, 7.68], [-16.37, 0.0, 8.84], [-16.37, 3.15, 11.06], [0.0, 0.0, 12.18], [-13.64, 1.58, 13.29], [0.0, 0.0, 15.52], [-13.64, 1.58, 16.63], [-16.37, 3.15, 17.75], [-13.64, 1.58, 19.97], [0.0, 3.15, 21.09], [-16.36, 0.0, 22.11], [-16.3, 3.21, 24.44], [-16.37, 9.41, 25.29], [-14.1, 1.34, 27.13], [-16.37, 6.31, 6.52], [-2.73, 7.89, 7.68], [-2.73, 4.73, 8.84], [-2.73, 7.88, 11.06], [-2.73, 4.73, 12.18], [0.0, 6.3, 13.29], [-2.73, 4.73, 15.52], [0.0, 6.3, 16.63], [-2.73, 7.88, 17.75], [0.0, 6.3, 19.97], [-2.73, 7.88, 21.09], [-2.72, 4.71, 22.05], [-2.7, 7.81, 24.37], [-2.76, 4.64, 25.22], [-0.62, 6.5, 26.94], [-3.46, 3.53, 51.14], [-4.93, 1.16, 50.86], [-7.0, 3.53, 50.17], [-8.99, 1.17, 50.16], [-2.25, 1.17, 49.41], [-5.23, 1.17, 48.03], [-6.72, 3.53, 47.35], [-8.85, 1.16, 47.1], [-2.68, 1.18, 46.62], [-4.15, 3.53, 46.02], [-7.15, 3.51, 44.6], [-8.61, 1.14, 44.0], [-2.5, 1.16, 43.61], [-4.57, 3.54, 43.23], [-6.04, 1.17, 42.62], [-9.04, 1.15, 41.21], [-2.32, 1.14, 40.6], [-4.39, 3.52, 40.22], [-6.46, 1.18, 39.83], [-7.94, 3.53, 39.23], [-2.74, 1.15, 37.81], [-4.21, 3.5, 37.21], [-6.28, 1.16, 36.82], [-8.35, 3.54, 36.43], [-9.83, 1.17, 35.83], [-4.64, 3.51, 34.42], [-6.13, 1.2, 33.73], [-7.99, 3.78, 33.29], [-2.15, 3.72, 33.06], [-3.52, 1.25, 32.5], [-6.4, 1.45, 30.89], [-7.66, 4.07, 30.17], [-1.33, 3.02, 30.43], [-3.83, 1.59, 29.67], [-4.86, 4.15, 29.74], [-11.65, 5.89, 51.14], [-13.11, 3.53, 50.86], [-15.18, 5.89, 50.17], [-0.8, 3.53, 50.16], [-10.44, 3.53, 49.41], [-13.42, 3.53, 48.03], [-14.9, 5.89, 47.35], [-0.66, 3.52, 47.1], [-10.87, 3.54, 46.62], [-12.34, 5.89, 46.02], [-15.33, 5.88, 44.6], [-0.43, 3.5, 44.0], [-10.69, 3.52, 43.61], [-12.76, 5.9, 43.23], [-14.23, 3.53, 42.62], [-0.85, 3.51, 41.21], [-10.51, 3.5, 40.6], [-12.58, 5.88, 40.22], [-14.65, 3.54, 39.83], [-16.12, 5.89, 39.23], [-10.93, 3.51, 37.81], [-12.4, 5.87, 37.21], [-14.47, 3.52, 36.82], [-0.17, 5.9, 36.43], [-1.64, 3.53, 35.83], [-12.82, 5.88, 34.42], [-14.23, 3.44, 33.7], [-16.18, 5.66, 33.15], [-10.23, 5.84, 33.07], [-11.66, 3.4, 32.39], [-14.39, 3.0, 30.82], [-15.96, 5.26, 30.12], [-10.35, 5.42, 30.26], [-11.78, 2.99, 29.46], [-13.6, 5.16, 28.36], [-3.46, 8.25, 51.14], [-4.93, 5.89, 50.86], [-7.0, 8.25, 50.17], [-8.99, 5.89, 50.16], [-2.25, 5.89, 49.41], [-5.23, 5.89, 48.03], [-6.72, 8.26, 47.35], [-8.85, 5.88, 47.1], [-2.68, 5.9, 46.62], [-4.15, 8.26, 46.02], [-7.15, 8.24, 44.6], [-8.61, 5.87, 44.0], [-2.5, 5.88, 43.61], [-4.57, 8.27, 43.23], [-6.04, 5.89, 42.62], [-9.04, 5.88, 41.21], [-2.32, 5.87, 40.6], [-4.39, 8.25, 40.22], [-6.46, 5.9, 39.83], [-7.94, 8.26, 39.23], [-2.74, 5.88, 37.81], [-4.21, 8.23, 37.21], [-6.28, 5.88, 36.82], [-8.35, 8.27, 36.43], [-9.83, 5.89, 35.83], [-4.64, 8.24, 34.42], [-6.1, 6.01, 33.64], [-8.21, 8.29, 33.54], [-2.06, 8.32, 33.11], [-3.54, 6.09, 32.22], [-6.61, 6.72, 30.81], [-8.04, 8.93, 29.59], [-2.08, 8.75, 30.33], [-3.99, 6.77, 29.46], [-5.45, 9.07, 28.21], [-11.65, 1.17, 51.14], [-13.11, 8.25, 50.86], [-15.18, 1.16, 50.17], [-0.8, 8.25, 50.16], [-10.44, 8.25, 49.41], [-13.42, 8.26, 48.03], [-14.9, 1.17, 47.35], [-0.66, 8.25, 47.1], [-10.87, 8.27, 46.62], [-12.34, 1.17, 46.02], [-15.33, 1.15, 44.6], [-0.43, 8.23, 44.0], [-10.69, 8.25, 43.61], [-12.76, 1.18, 43.23], [-14.23, 8.26, 42.62], [-0.85, 8.24, 41.21], [-10.51, 8.23, 40.6], [-12.58, 1.16, 40.22], [-14.65, 8.27, 39.83], [-16.12, 1.17, 39.23], [-10.93, 8.24, 37.81], [-12.4, 1.14, 37.21], [-14.47, 8.25, 36.82], [-0.17, 1.18, 36.43], [-1.64, 8.26, 35.83], [-12.82, 1.15, 34.42], [-14.23, 8.15, 33.66], [-16.17, 0.89, 33.17], [-10.24, 0.99, 33.09], [-11.74, 8.16, 32.15], [-14.71, 7.76, 30.78], [-16.01, 0.75, 30.18], [-9.45, 1.84, 30.54], [-12.2, 7.49, 29.43], [-10.75, 0.05, 28.22]], "largest_force_eV_per_A": 0.02}, "notes_on_the_results": {"warnings": ["The joined cell has rearranged, moving an atom of Mg in Mg₃Sb₂ by 3.2 Å, and another search could end elsewhere."]}, "run_times": ["structure search with the learned potential PET-MAD and D3 (230 atoms): 304 s on 16 vCPUs (AMD EPYC).", "r²SCAN+rVV10 potentials and edges of a bulk crystal in our DFT code, 2 runs (3 to 5 atoms): 4 to 9 s each on 16 vCPUs (AMD EPYC).", "HSE06 band edges of a bulk crystal in our DFT code, 2 runs (3 to 5 atoms): 5 to 8 s each on 16 vCPUs (AMD EPYC).", "r²SCAN+rVV10 relaxation of a slab in our DFT code, 3 runs (90 to 230 atoms): 94 to 1,275 s each on 16 vCPUs (Intel Xeon).", "r²SCAN+rVV10 single point of a slab in our DFT code, 3 runs (90 to 230 atoms): 65 to 422 s each on 16 vCPUs (Intel Xeon)."]}